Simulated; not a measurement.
{"series": "Ordered monolayers: R = 1H,1H,2H,2H-perfluorodecyl; bare MgO(100); 3.79 molecules per nm²", "what_changes": "the head", "about": "These values are gathered from the members' own records, and the series may have further members that aren't given here. A pair of members is compared in the methods that have both. The methods disagree on it if two put it in opposite orders, each by more than any stated margin, and it's otherwise too close to tell if one is within that margin. Signs are counted likewise. A percentage is null where the mean size is within the margin. Agreement between methods doesn't show that they're right.", "quantities": [{"quantity": "the energy of the equation, per molecule, in eV", "methods_and_checks": ["Plane-wave PAW DFT in VASP 6.6.1, at 0 K with no vibrations. rev-vdW-DF2 relaxed the structures, and r²SCAN+rVV10, optB88-vdW and BEEF-vdW are single points on those. These calculations missed our marks against measured monolayers, as their changes of work function are off by 69 to 87%, mostly too negative, and their energies are unchecked. A second, harder search of 55 random layers found a packing over 0.1 eV lower for 3 of them, by up to 0.3 eV (16%). It moved their changes of work function, which depend strongly on the packing, by about 0.14 eV (12%) on average, and by up to 1.6 eV."], "members": [{"member": "R–COOH → RCOO* + H*", "rev-vdW-DF2": -2.0, "r²SCAN+rVV10": -2.5, "optB88-vdW": -2.64, "BEEF-vdW": -1.98}, {"member": "R–NH₂ → RNH₂*", "rev-vdW-DF2": -1.28, "r²SCAN+rVV10": -1.53, "optB88-vdW": -1.86, "BEEF-vdW": -1.39}, {"member": "R–OH → RO* + H*", "note": "Protons moved as it relaxed. In each cell the molecules have given none to the face, where by the equation they give 2. The values are of the relaxed structure.", "rev-vdW-DF2": -1.4, "r²SCAN+rVV10": -1.64, "optB88-vdW": -1.97, "BEEF-vdW": -1.44}, {"member": "R–PO(OH)₂ → RPO₃H* + H*", "note": "Protons moved as it relaxed. In each cell the molecules have given 3 to the face, where by the equation they give 2. The values are of the relaxed structure. The molecules have pulled 1 Mg a cell out of the face, so they may go on to etch it.", "rev-vdW-DF2": -3.1, "r²SCAN+rVV10": -3.55, "optB88-vdW": -3.79, "BEEF-vdW": -3.06}, {"member": "R–SH → RS* + H*", "note": "Protons moved as it relaxed. In each cell the molecules have given 1 to the face, where by the equation they give 2. The values are of the relaxed structure.", "rev-vdW-DF2": -1.23, "r²SCAN+rVV10": -1.5, "optB88-vdW": -1.8, "BEEF-vdW": -1.29}, {"member": "R–SO₃H → RSO₃* + H*", "rev-vdW-DF2": -2.77, "r²SCAN+rVV10": -3.25, "optB88-vdW": -3.47, "BEEF-vdW": -2.76}], "agreement": {"margin": 0.1, "all methods": {"on_each_member's_sign": {"agree": 6, "disagree": 0}, "on_each_pair's_order": {"agree": 13, "disagree": 0, "too_close_to_tell": 2}}, "r²SCAN+rVV10 against rev-vdW-DF2": {"on_each_member's_sign": {"agree": 6, "disagree": 0}, "on_each_pair's_order": {"agree": 14, "disagree": 0, "too_close_to_tell": 1}, "mean_difference": -0.365, "mean_absolute_difference_as_percent_of_the_mean_size": 18.6, "mean_absolute_difference_in_changes_between_members_as_percent_of_their_mean_size": 15.0}, "optB88-vdW against rev-vdW-DF2": {"on_each_member's_sign": {"agree": 6, "disagree": 0}, "on_each_pair's_order": {"agree": 14, "disagree": 0, "too_close_to_tell": 1}, "mean_difference": -0.625, "mean_absolute_difference_as_percent_of_the_mean_size": 31.8, "mean_absolute_difference_in_changes_between_members_as_percent_of_their_mean_size": 7.4}, "BEEF-vdW against rev-vdW-DF2": {"on_each_member's_sign": {"agree": 6, "disagree": 0}, "on_each_pair's_order": {"agree": 13, "disagree": 0, "too_close_to_tell": 2}, "mean_difference": -0.0233, "mean_absolute_difference_as_percent_of_the_mean_size": 2.4, "mean_absolute_difference_in_changes_between_members_as_percent_of_their_mean_size": 7.2}}}, {"quantity": "the change of work function, in eV", "methods_and_checks": ["Plane-wave PAW DFT in VASP 6.6.1, at 0 K with no vibrations. rev-vdW-DF2 relaxed the structures, and r²SCAN+rVV10, optB88-vdW and BEEF-vdW are single points on those. These calculations missed our marks against measured monolayers, as their changes of work function are off by 69 to 87%, mostly too negative, and their energies are unchecked. A second, harder search of 55 random layers found a packing over 0.1 eV lower for 3 of them, by up to 0.3 eV (16%). It moved their changes of work function, which depend strongly on the packing, by about 0.14 eV (12%) on average, and by up to 1.6 eV."], "members": [{"member": "R–COOH → RCOO* + H*", "rev-vdW-DF2": 2.83, "r²SCAN+rVV10": 2.93, "optB88-vdW": 2.85, "BEEF-vdW": 2.97}, {"member": "R–NH₂ → RNH₂*", "rev-vdW-DF2": -0.4, "r²SCAN+rVV10": -0.41, "optB88-vdW": -0.41, "BEEF-vdW": -0.38}, {"member": "R–OH → RO* + H*", "note": "Protons moved as it relaxed. In each cell the molecules have given none to the face, where by the equation they give 2. The values are of the relaxed structure.", "rev-vdW-DF2": 1.22, "r²SCAN+rVV10": 1.26, "optB88-vdW": 1.21, "BEEF-vdW": 1.25}, {"member": "R–PO(OH)₂ → RPO₃H* + H*", "note": "Protons moved as it relaxed. In each cell the molecules have given 3 to the face, where by the equation they give 2. The values are of the relaxed structure. The molecules have pulled 1 Mg a cell out of the face, so they may go on to etch it.", "rev-vdW-DF2": 1.59, "r²SCAN+rVV10": 1.69, "optB88-vdW": 1.61, "BEEF-vdW": 1.69}, {"member": "R–SH → RS* + H*", "note": "Protons moved as it relaxed. In each cell the molecules have given 1 to the face, where by the equation they give 2. The values are of the relaxed structure.", "rev-vdW-DF2": 2.07, "r²SCAN+rVV10": 2.14, "optB88-vdW": 2.1, "BEEF-vdW": 2.16}, {"member": "R–SO₃H → RSO₃* + H*", "rev-vdW-DF2": 2.43, "r²SCAN+rVV10": 2.56, "optB88-vdW": 2.45, "BEEF-vdW": 2.57}], "agreement": {"margin": 0.3, "all methods": {"on_each_member's_sign": {"agree": 6, "disagree": 0}, "on_each_pair's_order": {"agree": 15, "disagree": 0}}, "r²SCAN+rVV10 against rev-vdW-DF2": {"on_each_member's_sign": {"agree": 6, "disagree": 0}, "on_each_pair's_order": {"agree": 15, "disagree": 0}, "mean_difference": 0.0717, "mean_absolute_difference_as_percent_of_the_mean_size": 4.3, "mean_absolute_difference_in_changes_between_members_as_percent_of_their_mean_size": 4.5}, "optB88-vdW against rev-vdW-DF2": {"on_each_member's_sign": {"agree": 6, "disagree": 0}, "on_each_pair's_order": {"agree": 15, "disagree": 0}, "mean_difference": 0.0117, "mean_absolute_difference_as_percent_of_the_mean_size": 1.0, "mean_absolute_difference_in_changes_between_members_as_percent_of_their_mean_size": 1.4}, "BEEF-vdW against rev-vdW-DF2": {"on_each_member's_sign": {"agree": 6, "disagree": 0}, "on_each_pair's_order": {"agree": 15, "disagree": 0}, "mean_difference": 0.0867, "mean_absolute_difference_as_percent_of_the_mean_size": 4.9, "mean_absolute_difference_in_changes_between_members_as_percent_of_their_mean_size": 4.6}}}]}